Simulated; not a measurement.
{"formula": "AgBi6O4(AsO4)4", "space_group": "P-1", "property": "magnetic ground state among collinear orders", "method": {"name": "r²SCAN", "program": "dft", "known_error": "On insulators without a U in our tests, it told rightly whether a magnet has a net moment or is an antiferromagnet in 124 of 135, missed measured ordered moments by 0.4 μB on average, and gave an order to 9 of 22 that really have none. Its competing phases and elements may have used any of our builds. Put on one zero, their energies agreed within 0.13 meV per atom in nine of ten, but about one magnetic run in fifty ended in another state."}, "notes": ["The moments are spins alone, and a site's is that within a sphere whose radius is about 0.4 of its atom's shortest bond.", "A label such as O2 counts that element's sites, in the structure's order.", "The values with spin–orbit coupling rest on a further run, with no atom moved and the spins started along c. All the others leave it out."], "caution": "Some of these results are doubtful; see the notes after them.", "values": {"magnetic_order": "ferromagnetic", "kind_of_order_is_decided_in_this_method": false, "net_moment_μB_per_formula_unit": 1.0, "magnetisation_T": 0.026, "site_moments_μB": {"Ag": 0.46, "O2": 0.1, "O3": 0.1}, "with_spin_orbit": {"sizes_of_spin_moments_μB": {"Ag": 0.46}, "net_spin_moment_μB_per_formula_unit": 0.99}, "without_it_on_the_same_k_points": {"sizes_of_spin_moments_μB": {"Ag": 0.46}, "net_spin_moment_μB_per_formula_unit": 1.0}, "list_of_orders": [{"order": "spins opposed in all of the Ag–Ag pairs at 7.04 Å, none at 7.67 Å and all at 9.48 Å", "energy_meV_per_magnetic_atom": -0.8}, {"order": "spins opposed in all of the Ag–Ag pairs at 7.04 Å, none at 7.67 Å and none at 9.48 Å", "energy_meV_per_magnetic_atom": -0.8}, {"order": "spins opposed in all of the Ag–Ag pairs at 7.04 Å, all at 7.67 Å and none at 9.48 Å", "energy_meV_per_magnetic_atom": -0.5}, {"order": "spins opposed in all of the Ag–Ag pairs at 7.04 Å, all at 7.67 Å and all at 9.48 Å", "energy_meV_per_magnetic_atom": -0.5}, {"order": "parallel spins", "energy_meV_per_magnetic_atom": 0}]}, "structure": {"cell": {"a": 7.044, "b": 7.672, "c": 9.48, "alpha": 105.56, "beta": 95.73, "gamma": 111.47}, "sites": [["Ag", "1a", 0, 0, 0], ["Bi", "2i", 0.1985, 0.7146, 0.6749], ["Bi", "2i", 0.3475, 0.1354, 0.5144], ["Bi", "2i", 0.4275, 0.7819, 0.0697], ["As", "2i", 0.0607, 0.2643, 0.7696], ["As", "2i", 0.3438, 0.393, 0.243], ["O", "2i", 0.0698, 0.8162, 0.4115], ["O", "2i", 0.1062, 0.2162, 0.2363], ["O", "2i", 0.094, 0.8262, 0.117], ["O", "2i", 0.1584, 0.5152, 0.8333], ["O", "2i", 0.2499, 0.1768, 0.7581], ["O", "2i", 0.3491, 0.9059, 0.8914], ["O", "2i", 0.3736, 0.3454, 0.0648], ["O", "2i", 0.3442, 0.6192, 0.313], ["O", "2i", 0.4487, 0.9638, 0.6257], ["O", "2i", 0.4624, 0.6163, 0.6409]], "relaxed_in": "r²SCAN", "starting_structure": "a guess, made by putting other elements into another crystal's structure, and relaxing or resizing it with learned potentials"}, "ground_state": {"method": "r²SCAN", "program": "dft", "energy_above_hull_meV_per_atom": 0}, "notes_on_the_results": {"notes": ["By their coarse meshes of k-points, the list's energies can be several meV off.", "The magnetic order is undecided, since the lowest states are too close to rank with confidence. One of them has opposed spins and no net moment, and the values are for another. The spins lie 7.0 Å or more apart and hardly couple, so they would be paramagnetic at all but the lowest temperatures.", "No state is clearly lower than this one, of those found from nine collinear starts. The list's distances and energies, per Ag, are from rougher runs with fewer k-points, on the structure relaxed from parallel spins. With the full k-points, and relaxed only where that promised a gain, the best other state lies 0.8 meV per Ag lower. That is so slight that parallel spins are shown by convention. The gap depends on the order: in r²SCAN and on the same k-points, another state, with opposed spins and no net moment, has a gap that is 0.09 eV wider. The list leaves out further states, from −0.2 up.", "Without a U, the gap in r²SCAN of a compound with moments on an open d shell can be several times too narrow."]}}